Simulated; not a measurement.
{"property": "how strain changes a point defect's energies", "host": "silicon", "formula": "Si", "defect": "Au on a site of Si paired with an interstitial H", "symbol": "Au_Si–H_i", "method": "Plane-wave PAW DFT, in a supercell of 256 sites with one k-point away from Γ, Gaussian smearing of 0.01 eV and no symmetry, at 0 K and without vibrations, dispersion or spin–orbit coupling. Each charge starts from its own lowest site, structure and spin, which a search of many sites, rebonded shapes and random moves had found in r²SCAN and HSE06, without strain and with an older build. Other low shapes or spins were tried again here, and any that came lower was taken. HSE06 relaxed the atoms to 0.005 eV/Å without strain, and to 0.01 at each strain of the series. DD-r²SCAN and r²SCAN each moved the atoms again, without strain. Each method has its own lattice and elastic constants, and its cutoff's middle is 510 eV in HSE06, 570 eV in DD-r²SCAN and 570 eV in r²SCAN. DD-r²SCAN is a dielectric-dependent global hybrid on r²SCAN, whose 8.5% of exact exchange is the inverse of r²SCAN's optical permittivity. G₀W₀ gives only the slope of the host's gap, on r²SCAN's orbitals and lattice and among 6×6×6 k-points, and warned that its gap or screening isn't converged. Each relaxed cell was searched for lower electronic states, with an open shell's net spin held. A strained one starts from the unstrained structure and magnetic order, so another form may come lower under strain. Dipoles come from the stress less the perfect supercell's, averaged over the defect's own symmetry. Charged formation energies have Kumagai and Oba's correction, with r²SCAN's static permittivity and its slope in the strain. Their dipoles take the band edge's own slope, in place of the program's estimated offset.", "known_error": "Against measurements, and as a share of their mean size, HSE06 missed the volumes of 12 dopants in Si, Ge, GaAs and diamond by 20% on average, the pressure shifts of 16 levels in Si, Ge, GaAs and InP by 19%, and the traceless dipoles of 6 defects in Si and diamond by 26%, with every clear sign right. Most of those levels' shifts are largely the band's own. No other host was checked, and so no oxide or nitride.", "definitions": "Strain and stress are positive in tension. The conventional cell's a lies along x and its b in the plane of x and y, and tensors are listed as xx, yy, zz, yz, xz and xy. The elastic dipole is minus the formation energy's slope in the strain, with the atoms' chemical potentials fixed. The relaxation volume is that energy's slope in the pressure, where 1 Å³ is 6.24 meV/GPa. It's the crystal's change of volume at a fixed number of sites. An atom's listed neighbours are only its nearest, and may leave out bonds that are over about a tenth longer. A charged defect's values depend on where its electrons go, and have the Fermi level tied to the valence band's top unless they name the conduction band. Where a strain splits either edge, dipoles and slopes take its mean, while the series takes the highest valence state and the lowest conduction one. Under biaxial strain the crystal is a film on the named plane with a free face, and under uniaxial stress a bar along the named direction with free sides, both by linear elasticity. Slopes are for the printed orientation under each equivalent plane or direction. The series takes at each sign the one that lowers the energy most, as if the defect could turn. Each charge is oriented and turned by itself, so the difference of two charges' printed slopes needn't be a level's.", "notes": ["At the charge 0: Another spin lay close in the search, so the spin is uncertain.", "By the search it can also take the charge -2, at which it wasn't strained."], "host_crystal": {"space_group": "Fd-3m", "a_b_c_Å": {"HSE06": [5.439, 5.439, 5.439], "DD-r²SCAN": [5.438, 5.438, 5.438], "r²SCAN": [5.444, 5.444, 5.444]}, "volume_per_atom_Å3": {"HSE06": 20.11, "DD-r²SCAN": 20.1, "r²SCAN": 20.17}, "bulk_modulus_GPa": {"HSE06": 98, "DD-r²SCAN": 99, "r²SCAN": 97}, "elastic_constants_in_HSE06_GPa": {"C11": 169, "C12": 63, "C44": 81}, "band_gap_eV": {"HSE06": 1.14, "DD-r²SCAN": 1.13, "r²SCAN": 0.77}, "gap_under_pressure_meV_per_GPa": {"HSE06": -17.8, "DD-r²SCAN": -17.0, "r²SCAN": -17.7, "G₀W₀": -15.4}, "dipole_to_add_per_unit_charge_for_the_conduction_band_in_HSE06_eV": [-1.7, -1.7, -1.7, 0.0, 0.0, 0.0]}, "states": [{"charge": 1, "net_spin_μB": 1, "structure_in_HSE06": {"point_group_within_0.04_Å": "m", "in_words": "One H lies between the sites, with 1 Si at 1.66 Å and 1 Au at 1.74 Å. One Au has 1 H at 1.74 Å and 4 Si at 2.37 to 2.60 Å, and lies on a site of Si, which in the perfect crystal has 4 neighbours at a mean 2.35 Å. The host's other largest moves are Si by 0.32 Å. The largest moments, in μB, are 0.18 on Au, 0.16 on Si and 0.15 on Si.", "nearest_atoms_Å": ["Au -0.14 0.61 -0.61", "H 0.14 -0.61 0.61", "Si -1.43 -0.99 0.99", "Si -1.32 2.05 -2.06", "Si 1.32 2.06 0.81", "Si 1.31 -0.81 -2.07"]}, "elastic_dipole_eV": {"HSE06": [-3.5, 7.9, 7.9, -3.8, -1.3, 1.3], "DD-r²SCAN": [-3.6, 7.8, 7.8, -3.7, -1.2, 1.2], "r²SCAN": [-3.5, 7.6, 7.6, -3.7, -1.1, 1.1]}, "relaxation_volume_Å3": {"HSE06": 6.7, "DD-r²SCAN": 6.5, "r²SCAN": 6.5}, "relaxation_volume_with_the_Fermi_level_at_the_conduction_band_Å3": {"HSE06": 3.8, "DD-r²SCAN": 3.7, "r²SCAN": 3.6}, "slopes_of_the_formation_energy": {"meV_per_%_of_biaxial_strain": {"(0 0 1), (0 1 0)": {"HSE06": 15, "DD-r²SCAN": 15, "r²SCAN": 14}, "(1 0 0)": {"HSE06": -183, "DD-r²SCAN": -182, "r²SCAN": -177}}, "meV_per_%_of_strain_under_uniaxial_stress": {"[1 1 0], [1 0 -1]": {"HSE06": -7, "DD-r²SCAN": -6, "r²SCAN": -5}, "[1 -1 0], [1 0 1]": {"HSE06": 21, "DD-r²SCAN": 20, "r²SCAN": 18}, "[0 1 1]": {"HSE06": -46, "DD-r²SCAN": -46, "r²SCAN": -44}, "[0 1 -1]": {"HSE06": -126, "DD-r²SCAN": -125, "r²SCAN": -122}}}}, {"charge": 0, "net_spin_μB": 2, "structure_in_HSE06": {"point_group_within_0.04_Å": "m", "in_words": "One H lies between the sites, with 1 Si at 1.70 Å and 1 Au at 1.71 Å. One Au has 1 H at 1.71 Å and 4 Si at 2.36 to 2.54 Å, and lies on a site of Si, which in the perfect crystal has 4 neighbours at a mean 2.35 Å. The largest moments, in μB, are 0.36 on Au, 0.24 on Si, 0.24 on Si and 0.10 on Si.", "nearest_atoms_Å": ["Au -0.16 0.59 -0.59", "H 0.16 -0.59 0.59", "Si -1.47 -0.95 0.95", "Si -1.39 2.02 -2.02", "Si 1.35 2.01 0.78", "Si 1.35 -0.78 -2.01"]}, "Bader_charges_and_volumes_in_HSE06": "H -0.37 e and 5.8 Å³; Au -0.97 e and 27.3 Å³", "elastic_dipole_eV": {"HSE06": [0.8, 5.7, 5.7, -3.8, -0.6, 0.6], "DD-r²SCAN": [0.7, 5.5, 5.5, -3.8, -0.6, 0.6], "r²SCAN": [0.6, 5.4, 5.4, -3.7, -0.6, 0.6]}, "relaxation_volume_Å3": {"HSE06": 6.6, "DD-r²SCAN": 6.3, "r²SCAN": 6.3}, "slopes_of_the_formation_energy": {"meV_per_%_of_biaxial_strain": {"(0 0 1), (0 1 0)": {"HSE06": -23, "DD-r²SCAN": -21, "r²SCAN": -21}, "(1 0 0)": {"HSE06": -108, "DD-r²SCAN": -106, "r²SCAN": -103}}, "meV_per_%_of_strain_under_uniaxial_stress": {"[1 1 0], [1 0 -1]": {"HSE06": -17, "DD-r²SCAN": -17, "r²SCAN": -16}, "[1 -1 0], [1 0 1]": {"HSE06": -4, "DD-r²SCAN": -3, "r²SCAN": -3}, "[0 1 1]": {"HSE06": -10, "DD-r²SCAN": -9, "r²SCAN": -9}, "[0 1 -1]": {"HSE06": -91, "DD-r²SCAN": -90, "r²SCAN": -87}}}}, {"charge": -1, "net_spin_μB": 1, "structure_in_HSE06": {"point_group_within_0.04_Å": "m", "in_words": "One Au has 1 H at 1.62 Å and 4 Si at 2.39 to 2.48 Å, and lies 0.15 Å from a site of Si, which in the perfect crystal has 4 neighbours at a mean 2.35 Å. One H lies between the sites, with 1 Au at 1.62 Å. The largest moments, in μB, are 0.23 on Si and 0.18 on Au.", "nearest_atoms_Å": ["Au -0.42 0.42 -0.55", "H 0.42 -0.42 0.55", "Si -1.74 1.74 -2.04", "Si 1.05 1.89 0.65", "Si -1.89 -1.06 0.65", "Si 0.94 -0.95 -2.11"]}, "Bader_charges_and_volumes_in_HSE06": "Au -1.16 e and 27.0 Å³; H -0.09 e and 4.9 Å³", "elastic_dipole_eV": {"HSE06": [3.8, 3.8, 1.5, -0.8, 0.8, 4.6], "DD-r²SCAN": [3.9, 3.9, 1.5, -0.8, 0.8, 4.6], "r²SCAN": [3.8, 3.8, 1.4, -0.7, 0.7, 4.5]}, "relaxation_volume_Å3": {"HSE06": 5.0, "DD-r²SCAN": 5.0, "r²SCAN": 5.0}, "relaxation_volume_with_the_Fermi_level_at_the_conduction_band_Å3": {"HSE06": 7.8, "DD-r²SCAN": 7.7, "r²SCAN": 7.8}, "slopes_of_the_formation_energy": {"meV_per_%_of_biaxial_strain": {"(0 0 1)": {"HSE06": -65, "DD-r²SCAN": -66, "r²SCAN": -66}, "(0 1 0), (1 0 0)": {"HSE06": -25, "DD-r²SCAN": -25, "r²SCAN": -24}}, "meV_per_%_of_strain_under_uniaxial_stress": {"[1 1 0]": {"HSE06": -79, "DD-r²SCAN": -80, "r²SCAN": -79}, "[1 -1 0]": {"HSE06": 19, "DD-r²SCAN": 18, "r²SCAN": 17}, "[1 0 -1], [0 1 1]": {"HSE06": -3, "DD-r²SCAN": -3, "r²SCAN": -4}, "[1 0 1], [0 1 -1]": {"HSE06": -20, "DD-r²SCAN": -20, "r²SCAN": -19}}}}], "levels": [{"transition": "(+1/0)", "above_the_valence_band_eV": {"HSE06": 0.24, "DD-r²SCAN": 0.21, "r²SCAN": 0.08}, "growth_of_its_distance_from_the_valence_band_meV_per_GPa": {"HSE06": 0, "DD-r²SCAN": -1, "r²SCAN": -1}, "growth_of_its_distance_from_the_conduction_band_meV_per_GPa": {"HSE06": -17, "DD-r²SCAN": -16, "r²SCAN": -16}}, {"transition": "(0/-1)", "above_the_valence_band_eV": {"HSE06": 0.64, "DD-r²SCAN": 0.63, "r²SCAN": 0.46}, "growth_of_its_distance_from_the_valence_band_meV_per_GPa": {"HSE06": -10, "DD-r²SCAN": -8, "r²SCAN": -8}, "growth_of_its_distance_from_the_conduction_band_meV_per_GPa": {"HSE06": -7, "DD-r²SCAN": -9, "r²SCAN": -9}}], "agreement_of_the_methods": "Each of the defect's volumes and slopes has 3 methods. Of the 23 that aren't close to zero, they agree on every sign, and their range is a median 5% of the largest size. They agree on the order of the charges' volumes.", "series_in_HSE06": {"hydrostatic_pressure": {"volume_change_%": [-1.5, 0.0, 1.5], "pressure_GPa": [1.52, 0.0, -1.42], "band_gap_eV": [1.109, 1.136, 1.162], "charge_+1": {"change_in_formation_energy_meV": [61, 0, -62], "the_same_at_the_conduction_band_meV": [34, 0, -36], "mean_distance_from_H_to_its_1_nearest_Si_Å": [1.662, 1.659, 1.654], "mean_distance_from_Au_to_its_1_nearest_H_Å": [1.735, 1.737, 1.741]}, "charge_0": {"change_in_formation_energy_meV": [60, 0, -61], "mean_distance_from_H_to_its_1_nearest_Si_Å": [1.709, 1.699, 1.69], "mean_distance_from_Au_to_its_1_nearest_H_Å": [1.705, 1.709, 1.714]}, "charge_-1": {"change_in_formation_energy_meV": [45, 0, -46], "mean_distance_from_Au_to_its_1_nearest_H_Å": [1.621, 1.62, 1.619], "mean_distance_from_H_to_its_1_nearest_Au_Å": [1.621, 1.62, 1.619]}, "(+1/0)_above_the_valence_band_eV": [0.238, 0.239, 0.24], "(0/-1)_above_the_valence_band_eV": [0.621, 0.636, 0.651]}, "biaxial_strain_on_(0 0 1)_unless_another_is_named": {"strain_%": [-2.0, -1.0, 0.0, 1.0, 2.0], "stress_GPa": [-3.92, -1.9, 0.0, 1.8, 3.49], "volume_change_per_unit_strain": 1.26, "band_gap_eV": [0.89, 1.015, 1.136, 0.965, 0.8], "rise_of_the_valence_top_beyond_its_mean_slope_meV": [97, 46, 0, 86, 169], "what_spin–orbit_coupling_would_add_to_that_rise_meV": [0, 0, 0, -14, -15], "charge_+1": {"plane": ["(0 0 1)", "(0 0 1)", null, "(1 0 0)", "(1 0 0)"], "change_in_formation_energy_meV": [10, 16, 0, -99, -202], "the_same_at_the_conduction_band_meV": [-236, -105, 0, -270, -538], "mean_distance_from_H_to_its_1_nearest_Si_Å": [1.653, 1.657, 1.659, 1.648, 1.637], "mean_distance_from_Au_to_its_1_nearest_H_Å": [1.741, 1.738, 1.737, 1.748, 1.759]}, "charge_0": {"plane": ["(0 0 1)", "(0 0 1)", null, "(1 0 0)", "(1 0 0)"], "change_in_formation_energy_meV": [12, 14, 0, -110, -225], "mean_distance_from_H_to_its_1_nearest_Si_Å": [1.699, 1.7, 1.699, 1.678, 1.658], "mean_distance_from_Au_to_its_1_nearest_H_Å": [1.709, 1.709, 1.709, 1.721, 1.735]}, "charge_-1": {"plane": ["(0 1 0)", "(0 1 0)", null, "(0 0 1)", "(0 0 1)"], "change_in_formation_energy_meV": [-110, -41, 0, -157, -322], "mean_distance_from_Au_to_its_1_nearest_H_Å": [1.622, 1.62, 1.62, 1.618, 1.618], "mean_distance_from_H_to_its_1_nearest_Au_Å": [1.622, 1.62, 1.62, 1.618, 1.618]}, "(+1/0)_above_the_valence_band_eV": [0.24, 0.237, 0.239, 0.228, 0.216], "(0/-1)_above_the_valence_band_eV": [0.515, 0.58, 0.636, 0.589, 0.539]}, "uniaxial_stress_along_[1 1 0]_unless_another_is_named": {"strain_%": [-1.0, 0.0, 1.0], "stress_GPa": [-1.76, 0.0, 1.7], "volume_change_per_unit_strain": 0.59, "band_gap_eV": [1.027, 1.136, 1.048], "rise_of_the_valence_top_beyond_its_mean_slope_meV": [74, 0, 40], "what_spin–orbit_coupling_would_add_to_that_rise_meV": [-13, 0, -5], "charge_+1": {"direction": ["[1 -1 0]", null, "[0 1 -1]"], "change_in_formation_energy_meV": [28, 0, -84], "the_same_at_the_conduction_band_meV": [-81, 0, -173], "mean_distance_from_H_to_its_1_nearest_Si_Å": [1.655, 1.659, 1.649], "mean_distance_from_Au_to_its_1_nearest_H_Å": [1.738, 1.737, 1.746]}, "charge_0": {"direction": ["[1 -1 0]", null, "[0 1 -1]"], "change_in_formation_energy_meV": [0, 0, -90], "mean_distance_from_H_to_its_1_nearest_Si_Å": [1.699, 1.699, 1.679], "mean_distance_from_Au_to_its_1_nearest_H_Å": [1.709, 1.709, 1.718]}, "charge_-1": {"direction": ["[1 -1 0]", null, "[1 1 0]"], "change_in_formation_energy_meV": [-98, 0, -119], "mean_distance_from_Au_to_its_1_nearest_H_Å": [1.623, 1.62, 1.621], "mean_distance_from_H_to_its_1_nearest_Au_Å": [1.623, 1.62, 1.621]}, "(+1/0)_above_the_valence_band_eV": [0.212, 0.239, 0.233], "(0/-1)_above_the_valence_band_eV": [0.538, 0.636, 0.608]}}, "run_times": ["HSE06 relaxation and search for lower states of the perfect supercell, in the DFT code (256 atoms): 48 s on one H200.", "HSE06 relaxation and search for lower states, in the DFT code, 3 runs (257 atoms): 67 to 118 s each on one H100.", "HSE06 relaxations and searches for lower states under strain of the perfect supercell, in the DFT code, 6 runs (256 atoms): 83 to 147 s each on one H200.", "HSE06 relaxations and searches for lower states under strain of the perfect supercell, in the DFT code (256 atoms): 84 s on one H100.", "HSE06 relaxations and searches for lower states under strain, in the DFT code, 3 runs (257 atoms): 413 to 479 s each on one H100.", "r²SCAN relaxation and search for lower states of the perfect supercell, in the DFT code (256 atoms): 229 s on 16 vCPUs (AMD EPYC).", "r²SCAN relaxation, in the DFT code (257 atoms): 174 s on 16 vCPUs (AMD EPYC).", "r²SCAN relaxation, in the DFT code (257 atoms): 300 s on 8 vCPUs (AMD EPYC 9755).", "HSE06 relaxation, in the DFT code, 2 runs (257 atoms): 21 to 26 s each on one H100.", "DD-r²SCAN relaxation and search for lower states of the perfect supercell, in the DFT code (256 atoms): 62 s on one H200.", "DD-r²SCAN relaxation and search for lower states, in the DFT code, 3 runs (257 atoms): 81 to 100 s each on one H100.", "r²SCAN relaxation and search for lower states, in the DFT code, 3 runs (257 atoms): 837 to 952 s each on 16 vCPUs (AMD EPYC 9755, Intel Xeon 6975P-C, Intel Xeon Platinum 8488C)."]}